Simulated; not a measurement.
{"material": "C2/m As₂Te₃(100) on Pnma BaH₂(001)", "family": "junctions of semiconductors and insulators", "design": {"substrate": "BaH2", "film": "As2Te3", "fit": 1}, "method": "One abrupt interface between two stoichiometric slabs in vacuum, at 0 K, with the film strained to the substrate. Each crystal was relaxed beforehand in r²SCAN+rVV10 in VASP. The learned potential PET-MAD ranked its faces and endings, and with D3 chose the arrangement, and but for a ferromagnet set the film's thinning and inner displacements and each slab's far face, which DFT holds as they are. r²SCAN+rVV10 in our DFT code (PAW, 480 eV, dipole correction) relaxed up to 6 Å on each side of the interface, and the same atoms of each slab alone, for up to three pairs of endings. The values are those of the pair with the highest work of separation less what its two cuts cost in the potential. Band edges are those of the unstrained bulk crystals in HSE06, plus any spin–orbit shift from r²SCAN in VASP, lined up by the atoms' potentials in each slab's middle, and followed to the interface along any field there.", "check_against_measurements": {"summary": "The valence offsets were compared with published measurements on 103 pairs, whatever face was measured, and the conduction offsets on 40, many of them derived from measured gaps. They were 0.91 and 0.93 eV off (root mean square). Half of the valence offsets were within 0.38 eV, but 19 missed by over 1 eV, and the worst by 3.9 eV. Sorted afterwards, those with a face that is said to be made neutral by a partly filled plane, or with a warning of a field, did no better than predicting no change, and those with a gap of over 6 eV were about 1.2 eV off. The work and the dipole are unchecked. About a fifth of the library was added after this comparison: most of its magnets, ordered alloys and semimetals, every crystal of over 24 atoms, and those with Pr, Nd or a noble gas.", "properties": {"valence offset": {"bar": "missed, with a mean error in a change of 0.92 eV, against a bar of 0.35 and 1.76 for predicting no change", "least_change_taken_as_resolved": "0.95 eV"}, "conduction offset": {"bar": "missed, with a mean error in a change of 0.70 eV, against a bar of 0.35 and 1.42 for predicting no change", "least_change_taken_as_resolved": "0.95 eV"}}}, "known_limit": "Our DFT code often warns that a k-mesh, which is shifted off Γ, lacks the crystal's symmetry. For 107 bulk crystals with that warning, the HSE06 gaps were within 0.1 eV of VASP's. Its effect on the slabs is untested.", "warnings": ["Spin–orbit coupling may close or invert As₂Te₃'s gap, which these edges don't allow for, so they may be out by a few tenths of an eV.", "Nothing tests whether the two crystals would react, or whether this interface could be grown. Other faces, endings or oxygen contents can give very different values."], "caution": "Some of these results are doubtful; see the notes after them.", "substrate": {"formula": "BaH2", "space_group": "Pnma", "lattice_lengths_A": [6.746, 4.127, 7.827], "face": "(001)", "cells_in_the_ending": 1, "outer_planes_before_relaxing": "H, Ba at 0.5 Å, H at 0.9 Å, H at 2.0 Å", "hse06_gap_eV": 3.88, "spin_orbit_coupling_included": true, "bare_ionisation_energy_eV": 4.52, "bare_electron_affinity_eV": 0.64}, "film": {"formula": "As2Te3", "space_group": "C2/m", "lattice_lengths_A": [14.653, 4.022, 10.022], "face": "(100)", "cells_in_the_ending": 1, "outer_planes_before_relaxing": "Te, AsTe at 1.3 Å, AsTe at 2.6 Å", "hse06_gap_eV": 0.67, "spin_orbit_coupling_included": true, "bare_ionisation_energy_eV": 4.9, "bare_electron_affinity_eV": 4.24}, "fit": "2 cells of As₂Te₃(100) on 3 of BaH₂(001), with [010] along [010], in 83.5 Å² and 170 atoms; the film is strained by +2.6% and +1.0% in the plane and −0.7% along its normal", "values": {"valence_offset_eV": 0.37, "conduction_offset_eV": -2.85, "work_of_separation_J_per_m2": 0.28, "shortest_distance_across_A": 2.95, "interface_dipole_eV": 0.76, "alignment": "straddling (type I), with the lower conduction edge in As₂Te₃ and the higher valence edge in As₂Te₃"}, "standard_errors": {}, "definitions": {"valence_offset_eV": "The film's valence edge less the substrate's.", "conduction_offset_eV": "The film's conduction edge less the substrate's.", "work_of_separation_J_per_m2": "The energy to part the interface into two relaxed slabs, with the film still strained.", "shortest_distance_across_A": "The shortest distance between an atom of the substrate and one of the film.", "interface_dipole_eV": "How far joining raises the film's levels against the substrate's, from where a common vacuum level puts them."}, "search": ["the learned potential PET-MAD, with D3's dispersion, relaxed 32 placings, and has a work of separation of 0.51 J/m² for this one", "BaH₂ ends, before relaxing and in one cell of its face, in H, Ba at 0.5 Å, H at 0.9 Å, H at 2.0 Å", "As₂Te₃ ends, before relaxing and in one cell of its face, in Te, AsTe at 1.3 Å, AsTe at 2.6 Å"], "other_endings": [], "bonding": "shortest distance across 2.95 Å (Te–H, the film's atom first); contacts within 1.17 times their covalent radii and 0.7 Å of both atoms' shortest: Te–Ba 4.8 per nm² at 3.67–3.85 Å, As–Ba 1.2 per nm² at 3.80 Å", "structure": {"cell_A": [[4.127, 0.0, 0.0], [0.0, 20.239, 0.0], [0.0, 0.0, 60.48]], "symbols": "H Ba H H Ba H H Ba H H Ba H H Ba H H Ba H H Ba H H Ba H H Ba H H Ba H H Ba H H Ba H H Ba H H Ba H H Ba H H Ba H H Ba H H Ba H H Ba H H Ba H H Ba H H Ba H H Ba H H Ba H H Ba H H Ba H H Ba H H Ba H H Ba H H Ba H Te As Te As Te Te As Te As Te Te As Te As Te Te As Te As Te Te As Te As Te Te As Te As Te Te As Te As Te Te As Te As Te Te As Te As Te Te As Te As Te Te As Te As Te Te As Te As Te Te As Te As Te Te As Te As Te Te As Te As Te Te As Te As Te", "substrate_atoms": 90, "positions_from_the_learned_potential_A": [[1.05, 20.04, 6.51], [3.1, 5.08, 6.73], [3.1, 2.51, 6.93], [1.03, 4.31, 8.09], [1.03, 1.73, 8.38], [3.09, 6.5, 8.99], [3.09, 3.17, 10.03], [1.03, 5.12, 10.56], [1.03, 0.97, 10.9], [3.1, 5.76, 11.98], [3.1, 1.62, 12.32], [1.03, 3.57, 12.86], [1.03, 0.2, 13.92], [3.1, 4.99, 14.45], [3.1, 2.39, 14.79], [1.03, 4.36, 15.89], [1.03, 1.75, 16.24], [3.1, 6.55, 16.77], [3.1, 3.17, 17.83], [1.03, 5.13, 18.36], [1.03, 0.98, 18.71], [3.09, 5.66, 19.68], [3.09, 1.6, 20.21], [1.03, 3.52, 20.57], [1.03, 0.29, 21.74], [3.09, 4.94, 22.16], [3.09, 2.38, 22.7], [1.03, 4.31, 23.67], [1.03, 1.71, 24.18], [3.1, 7.31, 22.8], [1.05, 6.55, 6.51], [3.1, 11.82, 6.73], [3.1, 9.26, 6.93], [1.03, 11.06, 8.09], [1.03, 8.48, 8.38], [3.09, 13.24, 8.99], [3.09, 9.92, 10.03], [1.03, 11.87, 10.56], [1.03, 7.72, 10.9], [3.1, 12.51, 11.98], [3.1, 8.37, 12.32], [1.03, 10.32, 12.86], [1.03, 6.95, 13.92], [3.1, 11.74, 14.45], [3.1, 9.14, 14.79], [1.03, 11.1, 15.89], [1.03, 8.5, 16.24], [3.1, 13.29, 16.77], [3.1, 9.92, 17.83], [1.03, 11.87, 18.36], [1.03, 7.73, 18.71], [3.09, 12.56, 19.7], [3.09, 8.27, 20.21], [1.03, 10.26, 20.61], [1.03, 6.76, 21.31], [3.1, 11.88, 22.23], [3.1, 9.47, 22.46], [1.03, 11.06, 23.57], [1.03, 8.51, 23.53], [3.09, 13.71, 23.99], [1.05, 13.3, 6.51], [3.1, 18.57, 6.73], [3.1, 16.0, 6.93], [1.03, 17.8, 8.09], [1.03, 15.22, 8.38], [3.09, 19.99, 8.99], [3.09, 16.66, 10.03], [1.03, 18.61, 10.56], [1.03, 14.47, 10.9], [3.1, 19.26, 11.98], [3.1, 15.11, 12.32], [1.03, 17.06, 12.86], [1.03, 13.69, 13.92], [3.1, 18.48, 14.45], [3.1, 15.88, 14.79], [1.03, 17.85, 15.89], [1.03, 15.25, 16.24], [3.1, 20.04, 16.77], [3.1, 16.67, 17.83], [1.03, 18.62, 18.36], [1.03, 14.47, 18.71], [3.09, 19.27, 19.78], [3.1, 15.14, 20.15], [1.03, 17.08, 20.55], [1.03, 13.8, 21.56], [3.09, 18.53, 22.38], [3.09, 15.98, 22.56], [1.03, 17.71, 23.59], [1.03, 15.16, 23.96], [3.09, 0.2, 24.28], [3.1, 19.05, 53.97], [1.04, 17.71, 52.78], [1.04, 2.1, 52.58], [3.1, 0.49, 51.45], [3.09, 15.34, 51.21], [1.03, 18.86, 50.43], [1.03, 3.4, 50.16], [3.1, 1.78, 49.03], [3.1, 16.6, 48.9], [1.04, 15.29, 47.69], [1.04, 19.54, 46.71], [3.11, 18.23, 45.5], [3.1, 2.69, 45.33], [1.04, 1.06, 44.23], [1.04, 15.98, 43.98], [3.1, 19.43, 43.18], [3.1, 4.01, 42.92], [1.04, 2.38, 41.82], [1.04, 17.2, 41.65], [3.1, 15.88, 40.44], [3.11, 20.14, 39.46], [1.04, 18.83, 38.25], [1.04, 3.29, 38.07], [3.1, 1.66, 36.98], [3.11, 16.58, 36.72], [1.04, 20.03, 35.92], [1.04, 14.72, 35.66], [3.1, 2.97, 34.56], [3.1, 17.8, 34.39], [1.04, 16.48, 33.18], [1.04, 0.5, 32.2], [3.11, 19.37, 31.0], [3.1, 3.82, 30.9], [1.04, 2.19, 29.78], [1.04, 17.26, 29.62], [3.1, 0.42, 28.68], [3.11, 15.38, 28.5], [1.04, 3.59, 27.36], [1.04, 18.52, 27.31], [3.1, 17.28, 26.07], [3.1, 8.93, 53.97], [1.04, 7.59, 52.78], [1.04, 12.22, 52.58], [3.1, 10.61, 51.45], [3.09, 5.22, 51.21], [1.03, 8.74, 50.43], [1.03, 13.52, 50.16], [3.1, 11.9, 49.03], [3.1, 6.48, 48.9], [1.04, 5.17, 47.69], [1.04, 9.42, 46.71], [3.11, 8.11, 45.5], [3.1, 12.81, 45.33], [1.04, 11.18, 44.23], [1.04, 5.86, 43.98], [3.1, 9.31, 43.18], [3.1, 14.13, 42.92], [1.04, 12.5, 41.82], [1.04, 7.08, 41.65], [3.1, 5.76, 40.44], [3.11, 10.02, 39.46], [1.04, 8.71, 38.25], [1.04, 13.41, 38.07], [3.1, 11.78, 36.98], [3.11, 6.46, 36.72], [1.04, 9.91, 35.92], [1.04, 4.6, 35.66], [3.1, 13.09, 34.56], [3.1, 7.68, 34.39], [1.04, 6.36, 33.18], [1.04, 10.62, 32.2], [3.11, 9.29, 30.99], [3.11, 14.0, 30.87], [1.04, 12.38, 29.77], [1.04, 7.02, 29.61], [3.1, 10.54, 28.67], [3.11, 5.15, 28.55], [1.04, 13.8, 27.36], [1.06, 8.26, 27.31], [3.1, 6.91, 26.08]], "relaxed_positions_A": [[1.05, 20.04, 6.51], [3.1, 5.08, 6.73], [3.1, 2.51, 6.93], [1.03, 4.31, 8.09], [1.03, 1.73, 8.38], [3.09, 6.5, 8.99], [3.09, 3.17, 10.03], [1.03, 5.12, 10.56], [1.03, 0.97, 10.9], [3.1, 5.76, 11.98], [3.1, 1.62, 12.32], [1.03, 3.57, 12.86], [1.03, 0.2, 13.92], [3.1, 4.99, 14.45], [3.1, 2.39, 14.79], [1.03, 4.36, 15.89], [1.03, 1.75, 16.24], [3.1, 6.55, 16.77], [3.1, 3.17, 17.83], [1.03, 5.13, 18.36], [1.03, 0.98, 18.71], [3.1, 5.67, 19.74], [3.1, 1.59, 20.16], [1.03, 3.5, 20.7], [1.03, 0.22, 21.81], [3.09, 4.92, 22.16], [3.09, 2.33, 22.69], [1.03, 4.39, 23.86], [1.03, 1.7, 24.08], [3.1, 7.23, 22.98], [1.05, 6.55, 6.51], [3.1, 11.82, 6.73], [3.1, 9.26, 6.93], [1.03, 11.06, 8.09], [1.03, 8.48, 8.38], [3.09, 13.24, 8.99], [3.09, 9.92, 10.03], [1.03, 11.87, 10.56], [1.03, 7.72, 10.9], [3.1, 12.51, 11.98], [3.1, 8.37, 12.32], [1.03, 10.32, 12.86], [1.03, 6.95, 13.92], [3.1, 11.74, 14.45], [3.1, 9.14, 14.79], [1.03, 11.1, 15.89], [1.03, 8.5, 16.24], [3.1, 13.29, 16.77], [3.1, 9.92, 17.83], [1.03, 11.87, 18.36], [1.03, 7.73, 18.71], [3.1, 12.55, 19.76], [3.1, 8.3, 20.13], [1.03, 10.25, 20.75], [1.03, 6.81, 21.37], [3.1, 11.87, 22.24], [3.1, 9.43, 22.45], [1.03, 11.12, 23.7], [1.03, 8.54, 23.52], [3.1, 13.62, 24.16], [1.05, 13.3, 6.51], [3.1, 18.57, 6.73], [3.1, 16.0, 6.93], [1.03, 17.8, 8.09], [1.03, 15.22, 8.38], [3.09, 19.99, 8.99], [3.09, 16.66, 10.03], [1.03, 18.61, 10.56], [1.03, 14.47, 10.9], [3.1, 19.26, 11.98], [3.1, 15.11, 12.32], [1.03, 17.06, 12.86], [1.03, 13.69, 13.92], [3.1, 18.48, 14.45], [3.1, 15.88, 14.79], [1.03, 17.85, 15.89], [1.03, 15.25, 16.24], [3.1, 20.04, 16.77], [3.1, 16.67, 17.83], [1.03, 18.62, 18.36], [1.03, 14.47, 18.71], [3.1, 19.23, 19.86], [3.1, 15.15, 20.11], [1.03, 17.11, 20.73], [1.03, 13.77, 21.59], [3.1, 18.51, 22.39], [3.1, 15.93, 22.6], [1.03, 17.69, 23.92], [1.03, 15.04, 23.91], [3.09, 0.12, 24.43], [3.1, 19.07, 54.01], [1.04, 17.73, 52.82], [1.04, 2.13, 52.62], [3.09, 0.52, 51.49], [3.09, 15.37, 51.25], [1.03, 18.88, 50.47], [1.03, 3.43, 50.2], [3.1, 1.8, 49.07], [3.1, 16.63, 48.94], [1.03, 15.31, 47.73], [1.04, 19.57, 46.75], [3.1, 18.25, 45.54], [3.1, 2.72, 45.36], [1.03, 1.09, 44.27], [1.04, 16.01, 44.01], [3.1, 19.46, 43.21], [3.1, 4.03, 42.95], [1.04, 2.4, 41.85], [1.04, 17.22, 41.68], [3.1, 15.91, 40.47], [3.1, 20.17, 39.49], [1.04, 18.85, 38.28], [1.03, 3.31, 38.11], [3.1, 1.68, 37.01], [3.1, 16.61, 36.76], [1.03, 20.06, 35.96], [1.04, 14.75, 35.7], [3.1, 3.0, 34.6], [3.1, 17.82, 34.43], [1.03, 16.51, 33.22], [1.04, 0.52, 32.24], [3.1, 19.4, 31.01], [3.1, 3.84, 30.97], [1.04, 2.23, 29.82], [1.04, 17.26, 29.54], [3.1, 0.49, 28.72], [3.1, 15.42, 28.41], [1.04, 3.63, 27.42], [1.04, 18.53, 27.25], [3.1, 17.3, 25.98], [3.1, 8.95, 54.01], [1.04, 7.61, 52.82], [1.04, 12.25, 52.62], [3.09, 10.63, 51.49], [3.09, 5.25, 51.25], [1.03, 8.76, 50.47], [1.03, 13.55, 50.2], [3.1, 11.92, 49.07], [3.1, 6.51, 48.94], [1.03, 5.19, 47.73], [1.04, 9.45, 46.75], [3.1, 8.13, 45.54], [3.1, 12.84, 45.36], [1.03, 11.21, 44.27], [1.04, 5.89, 44.01], [3.1, 9.34, 43.21], [3.1, 14.15, 42.95], [1.04, 12.52, 41.85], [1.04, 7.1, 41.68], [3.1, 5.79, 40.47], [3.1, 10.05, 39.49], [1.04, 8.73, 38.28], [1.03, 13.43, 38.11], [3.1, 11.8, 37.01], [3.1, 6.49, 36.76], [1.03, 9.94, 35.96], [1.04, 4.63, 35.7], [3.1, 13.12, 34.6], [3.1, 7.7, 34.43], [1.03, 6.39, 33.22], [1.04, 10.64, 32.24], [3.1, 9.32, 31.0], [3.1, 14.04, 30.85], [1.04, 12.42, 29.79], [1.04, 7.03, 29.64], [3.1, 10.57, 28.69], [3.1, 5.19, 28.62], [1.04, 13.79, 27.36], [1.04, 8.22, 27.31], [3.1, 6.83, 26.1]], "largest_force_eV_per_A": 0.051}, "notes_on_the_results": {"warnings": ["The interface has rearranged, moving an atom of H in BaH₂ by 1.8 Å. The work includes that, and another search could end elsewhere."]}, "run_times": ["structure search with the learned potential PET-MAD and D3 (170 atoms): 264 s on 16 vCPUs (AMD EPYC).", "r²SCAN+rVV10 potentials and edges of a bulk crystal in our DFT code, 2 runs (10 to 12 atoms): 6 s each on 16 vCPUs (AMD EPYC).", "HSE06 band edges of a bulk crystal in our DFT code, 2 runs (10 to 12 atoms): 14 to 19 s each on 16 vCPUs (AMD EPYC, Intel Xeon).", "r²SCAN+rVV10 relaxation of a slab in our DFT code, 3 runs (80 to 170 atoms): 52 to 1,426 s each on 16 vCPUs (AMD EPYC).", "r²SCAN+rVV10 single point of a slab in our DFT code, 3 runs (80 to 170 atoms): 24 to 472 s each on 16 vCPUs (AMD EPYC)."]}